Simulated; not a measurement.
{"material": "F-43m AlP(110) on C2/m In₂Ge₂O₇(110)", "family": "junctions of semiconductors and insulators", "design": {"substrate": "In2Ge2O7", "film": "AlP", "fit": 1}, "method": "One abrupt interface between two stoichiometric slabs in vacuum, at 0 K, with the film strained to the substrate. Indices are on the axes of each space group's standard setting. Each crystal was relaxed beforehand in r²SCAN+rVV10 in VASP. The learned potential PET-MAD ranked its faces and endings, and with D3 chose the arrangement, and but for magnetic metals and some other magnets set the film's thinning and inner displacements and each slab's far face, which DFT holds as they are. r²SCAN+rVV10 in our DFT code (PAW, 480 eV, dipole correction) relaxed up to 6 Å on each side of the interface, and the same atoms of each slab alone, for up to three pairs of endings. The values are those of the pair with the highest work of separation less the cost of its two cuts, which is the potential's less what the bare slabs gain in DFT. Band edges are those of the unstrained bulk crystals in HSE06, plus any spin–orbit shift from r²SCAN in VASP, lined up by the atoms' potentials in each slab's middle, and followed to the interface along any field there.", "check_against_measurements": {"summary": "The valence offsets were compared with published measurements on 103 pairs, whatever face was measured, and the conduction offsets on 40, many of them derived from measured gaps. They were 0.91 and 0.93 eV off (root mean square). Half of the valence offsets were within 0.38 eV, but 19 missed by over 1 eV, and the worst by 3.9 eV. Sorted afterwards, those with a face that is said to be made neutral by a partly filled plane, or with a warning of a field, did no better than predicting no change, and those with a gap of over 6 eV were about 1.2 eV off. The work and the dipole are unchecked. About a fifth of the library was added after this comparison: most of its magnets, ordered alloys and semimetals, every crystal of over 24 atoms, and those with Pr, Nd or a noble gas.", "properties": {"valence offset": {"bar": "missed, with a mean error in a change of 0.92 eV, against a bar of 0.35 and 1.76 for predicting no change", "least_change_taken_as_resolved": "0.95 eV"}, "conduction offset": {"bar": "missed, with a mean error in a change of 0.70 eV, against a bar of 0.35 and 1.42 for predicting no change", "least_change_taken_as_resolved": "0.95 eV"}}}, "known_limit": "Our DFT code often warns that a k-mesh, which is shifted off Γ, lacks the crystal's symmetry. For 107 bulk crystals with that warning, the HSE06 gaps were within 0.1 eV of VASP's. Its effect on the slabs is untested.", "warnings": ["Nothing tests how far the two crystals would react in time, or whether this interface could be grown. Other faces, endings or oxygen contents can give very different values."], "caution": "Some of these results are doubtful; see the notes after them.", "substrate": {"formula": "In2Ge2O7", "space_group": "C2/m", "lattice_lengths_A": [6.693, 8.808, 4.938], "face": "(110)", "cells_in_the_ending": 1, "outer_planes_before_relaxing": "O₂, In at 0.5 Å, Ge at 0.9 Å, O at 1.8 Å", "on_the_relaxed_bare_face": "each element's outermost atom lies at a depth of 0.0 Å for O, 0.8 Å for In and 1.0 Å for Ge", "hse06_gap_eV": 3.88, "r2scan_rvv10_gap_without_spin_orbit_coupling_eV": 2.72, "spin_orbit_coupling_included": true, "bare_ionisation_energy_eV": 8.89, "bare_electron_affinity_eV": 5.01}, "film": {"formula": "AlP", "space_group": "F-43m", "lattice_lengths_A": [5.464, 5.464, 5.464], "face": "(110)", "cells_in_the_ending": 1, "outer_planes_before_relaxing": "AlP, AlP at 1.9 Å", "on_the_relaxed_bare_face": "each element's outermost atom lies at a depth of 0.0 Å for P and 0.6 Å for Al", "note": "The lattice lengths are the unstrained crystal's, and the bare levels the strained film's.", "hse06_gap_eV": 2.27, "r2scan_rvv10_gap_without_spin_orbit_coupling_eV": 1.86, "spin_orbit_coupling_included": false, "bare_ionisation_energy_eV": 6.35, "bare_electron_affinity_eV": 4.09}, "fit": "5 cells of AlP(110) on 4 of In₂Ge₂O₇(110), with [1-12] along [1-12], in 108.3 Å² and 276 atoms; the film is strained by +4.0% and −1.3% in the plane and −0.4% along its normal", "values": {"valence_offset_eV": 3.04, "conduction_offset_eV": 1.43, "work_of_separation_J_per_m2": 1.81, "shortest_distance_across_A": 1.78, "interface_dipole_eV": 0.51, "alignment": "staggered (type II), with the lower conduction edge in In₂Ge₂O₇ and the higher valence edge in AlP"}, "standard_errors": {}, "definitions": {"valence_offset_eV": "The film's valence edge less the substrate's.", "conduction_offset_eV": "The film's conduction edge less the substrate's.", "work_of_separation_J_per_m2": "The energy to part the interface into two relaxed slabs, with the film still strained.", "shortest_distance_across_A": "The shortest distance between an atom of the substrate and one of the film.", "interface_dipole_eV": "How far joining raises the film's levels against the substrate's, from where a common vacuum level puts them."}, "search": ["the learned potential PET-MAD, with D3's dispersion, relaxed 32 placings, and has a work of separation of 1.80 J/m² for this one", "In₂Ge₂O₇ ends, before relaxing and in one cell of its face, in O₂, In at 0.5 Å, Ge at 0.9 Å, O at 1.8 Å", "AlP ends, before relaxing and in one cell of its face, in AlP, AlP at 1.9 Å"], "other_endings": [], "bonding": "shortest distance across 1.78 Å (Al–O, the film's atom first); contacts within 1.17 times their covalent radii and 0.7 Å of both atoms' shortest: Al–O 7.4 per nm² at 1.78–1.96 Å, P–In 4.6 per nm² at 2.46–2.78 Å", "structure": {"cell_A": [[4.224, 5.485, 0.0], [-11.305, 10.97, 0.0], [0.0, 0.0, 53.76]], "symbols": "O O In Ge O O O Ge In O O O O In Ge O O O Ge In O O O O In Ge O O O Ge In O O O O In Ge O O O Ge In O O O O In Ge O O O Ge In O O O O In Ge O O O Ge In O O O O In Ge O O O Ge In O O O O In Ge O O O Ge In O O O O In Ge O O O Ge In O O O O In Ge O O O Ge In O O O O In Ge O O O Ge In O O O O In Ge O O O Ge In O O O O In Ge O O O Ge In O O O O In Ge O O O Ge In O O O O In Ge O O O Ge In O O O O In Ge O O O Ge In O O Al P Al P Al P Al P Al P Al P Al P Al P Al P Al P Al P Al P Al P Al P Al P Al P Al P Al P Al P Al P Al P Al P Al P Al P Al P Al P Al P Al P Al P Al P Al P Al P Al P Al P Al P Al P Al P Al P Al P Al P Al P Al P Al P Al P Al P Al P Al P Al P Al P Al P", "substrate_atoms": 176, "positions_from_the_learned_potential_A": [[-5.83, 8.1, 7.36], [-2.68, 5.63, 7.62], [-4.39, 9.38, 8.14], [-1.86, 7.0, 8.34], [-3.03, 8.08, 9.17], [-0.75, 6.45, 9.58], [-5.04, 9.56, 10.11], [-5.96, 10.84, 10.87], [-3.59, 8.35, 11.24], [-4.31, 6.45, 11.87], [-2.43, 10.17, 11.67], [-4.79, 9.39, 12.73], [-2.15, 7.56, 12.75], [-2.86, 5.63, 13.28], [-1.18, 8.71, 13.65], [-2.15, 9.91, 14.49], [-5.33, 7.79, 14.88], [-3.56, 5.68, 15.28], [-4.53, 6.88, 16.12], [-2.86, 9.96, 16.49], [-3.56, 8.03, 17.02], [-0.93, 6.2, 17.04], [-3.36, 5.49, 17.98], [-1.44, 9.14, 18.0], [-2.14, 7.21, 18.53], [-5.4, 10.3, 18.9], [-5.66, 6.01, 19.74], [-4.61, 9.38, 20.13], [-2.85, 7.27, 20.53], [-3.82, 8.47, 21.37], [-1.43, 6.06, 21.74], [-2.85, 9.62, 22.27], [-5.15, 7.79, 22.29], [-2.59, 6.94, 23.4], [-5.66, 10.74, 23.56], [-1.42, 8.79, 23.76], [-4.06, 6.35, 24.14], [-4.95, 7.55, 25.05], [-3.48, 11.23, 25.58], [-2.28, 8.62, 25.7], [-3.09, 9.87, 26.6], [-5.61, 7.68, 27.1], [-1.61, 6.04, 27.06], [-4.52, 9.56, 27.59], [-6.54, 13.58, 7.36], [-3.4, 11.11, 7.62], [-9.33, 9.38, 8.14], [-6.8, 7.0, 8.34], [-7.97, 8.08, 9.17], [-5.68, 6.45, 9.58], [-5.75, 15.04, 10.11], [-10.9, 10.84, 10.87], [-8.52, 8.35, 11.24], [-5.03, 11.94, 11.87], [-7.37, 10.17, 11.67], [-5.5, 14.88, 12.73], [-7.09, 7.56, 12.75], [-3.57, 11.11, 13.28], [-6.12, 8.71, 13.65], [-7.09, 9.91, 14.49], [-6.04, 13.28, 14.88], [-4.28, 11.17, 15.28], [-5.25, 12.36, 16.12], [-7.79, 9.96, 16.49], [-4.28, 13.52, 17.02], [-5.86, 6.2, 17.04], [-4.07, 10.98, 17.98], [-6.37, 9.14, 18.0], [-7.08, 7.21, 18.53], [-10.34, 10.3, 18.9], [-6.37, 11.5, 19.74], [-9.55, 9.38, 20.13], [-3.56, 12.75, 20.53], [-4.53, 13.95, 21.37], [-2.14, 11.55, 21.74], [-7.79, 9.62, 22.27], [-5.86, 13.27, 22.29], [-3.39, 12.56, 23.29], [-10.56, 10.76, 23.2], [-6.38, 8.76, 23.8], [-4.61, 11.9, 24.37], [-5.58, 13.2, 25.1], [-8.72, 10.74, 25.15], [-7.07, 8.73, 25.87], [-7.8, 10.18, 26.48], [-6.31, 13.58, 27.07], [-1.71, 10.06, 27.69], [-9.08, 9.94, 27.71], [-0.17, 2.61, 7.36], [-8.34, 11.11, 7.62], [1.26, 3.89, 8.14], [-7.51, 12.48, 8.34], [-8.68, 13.56, 9.17], [-6.4, 11.93, 9.58], [0.61, 4.07, 10.11], [-0.31, 5.36, 10.87], [2.07, 2.87, 11.24], [-9.96, 11.94, 11.87], [3.22, 4.68, 11.67], [0.87, 3.91, 12.73], [-7.8, 13.04, 12.75], [-8.51, 11.11, 13.28], [-6.83, 14.19, 13.65], [-7.8, 15.39, 14.49], [0.33, 2.31, 14.88], [-9.22, 11.17, 15.28], [-10.19, 12.36, 16.12], [2.8, 4.48, 16.49], [-9.22, 13.52, 17.02], [-6.58, 11.68, 17.04], [-9.01, 10.98, 17.98], [-7.09, 14.63, 18.0], [-7.79, 12.7, 18.53], [0.25, 4.81, 18.9], [-0.01, 0.53, 19.74], [1.04, 3.9, 20.13], [-8.5, 12.75, 20.53], [1.83, 2.98, 21.37], [-7.08, 11.55, 21.74], [2.8, 4.14, 22.27], [0.5, 2.3, 22.29], [-8.26, 12.6, 23.27], [0.03, 5.29, 22.98], [-7.02, 14.31, 23.72], [-9.59, 11.86, 24.14], [0.82, 2.06, 25.08], [1.28, 4.89, 24.94], [-7.54, 14.78, 25.76], [2.35, 4.71, 26.26], [-0.05, 2.38, 26.98], [-6.44, 11.14, 27.0], [1.56, 4.06, 27.68], [-0.89, 8.1, 7.36], [2.26, 5.63, 7.62], [-3.68, 3.89, 8.14], [-1.14, 1.52, 8.34], [-2.31, 2.59, 9.17], [-0.03, 0.96, 9.58], [-0.1, 9.56, 10.11], [-5.25, 5.36, 10.87], [-2.87, 2.87, 11.24], [0.63, 6.45, 11.87], [-1.71, 4.68, 11.67], [0.15, 9.39, 12.73], [-1.44, 2.07, 12.75], [2.08, 5.63, 13.28], [-0.46, 3.22, 13.65], [-1.44, 4.42, 14.49], [-0.39, 7.79, 14.88], [1.38, 5.68, 15.28], [0.4, 6.88, 16.12], [-2.14, 4.48, 16.49], [1.38, 8.03, 17.02], [-0.21, 0.71, 17.04], [1.58, 5.49, 17.98], [-0.72, 3.66, 18.0], [-1.43, 1.73, 18.53], [-4.69, 4.81, 18.9], [-0.72, 6.01, 19.74], [-3.9, 3.9, 20.13], [2.09, 7.27, 20.53], [1.12, 8.47, 21.37], [3.51, 6.06, 21.74], [-2.13, 4.14, 22.27], [-0.21, 7.79, 22.29], [2.4, 7.02, 23.37], [-4.99, 5.24, 23.15], [-0.6, 3.37, 23.67], [0.91, 6.39, 24.03], [0.08, 7.61, 25.0], [-3.75, 5.04, 25.33], [-1.23, 3.56, 25.63], [-2.38, 4.68, 26.29], [-0.56, 7.99, 27.03], [2.54, 6.28, 27.0], [-2.83, 3.97, 27.83], [-3.72, 8.74, 45.81], [-5.68, 9.83, 46.4], [-5.59, 11.08, 44.4], [-3.85, 6.95, 44.32], [-3.74, 8.35, 42.38], [-5.68, 9.72, 42.42], [-5.58, 11.08, 40.48], [-3.84, 6.95, 40.48], [-3.74, 8.34, 38.56], [-5.68, 9.69, 38.56], [-5.58, 11.08, 36.63], [-3.84, 6.95, 36.63], [-3.74, 8.34, 34.71], [-5.68, 9.69, 34.71], [-5.58, 11.06, 32.7], [-3.88, 6.92, 32.8], [-3.85, 8.28, 30.86], [-5.69, 9.72, 30.7], [-5.41, 10.92, 28.54], [-4.04, 6.8, 29.04], [0.23, 8.74, 45.81], [-1.73, 9.83, 46.4], [-1.64, 11.08, 44.4], [0.1, 6.95, 44.32], [0.21, 8.35, 42.38], [-1.73, 9.72, 42.42], [-1.63, 11.08, 40.48], [0.11, 6.95, 40.48], [0.21, 8.34, 38.56], [-1.73, 9.69, 38.56], [-1.63, 11.08, 36.63], [0.11, 6.95, 36.63], [0.21, 8.34, 34.71], [-1.73, 9.69, 34.71], [-1.66, 11.06, 32.8], [0.1, 6.92, 32.85], [0.24, 8.31, 30.94], [-1.8, 9.54, 31.02], [-1.73, 10.96, 29.22], [-0.03, 6.83, 29.17], [-0.04, 3.26, 45.81], [-2.0, 4.34, 46.4], [-1.91, 5.6, 44.4], [-0.17, 1.47, 44.32], [-0.06, 2.86, 42.38], [-2.0, 4.23, 42.42], [-1.9, 5.59, 40.48], [-0.17, 1.46, 40.48], [-0.06, 2.85, 38.56], [-2.01, 4.21, 38.56], [-1.9, 5.59, 36.63], [-0.17, 1.46, 36.63], [-0.06, 2.85, 34.71], [-2.01, 4.21, 34.71], [-1.91, 5.58, 32.76], [-0.15, 1.48, 32.81], [0.01, 2.92, 30.92], [-2.01, 4.18, 30.87], [-2.12, 5.44, 28.8], [-0.02, 1.32, 29.19], [-7.4, 14.23, 45.81], [1.95, 4.34, 46.4], [2.04, 5.6, 44.4], [-7.52, 12.44, 44.32], [-7.42, 13.83, 42.38], [1.95, 4.23, 42.42], [2.05, 5.59, 40.48], [-7.52, 12.43, 40.48], [-7.42, 13.82, 38.56], [1.95, 4.21, 38.56], [2.05, 5.59, 36.63], [-7.52, 12.43, 36.63], [-7.42, 13.82, 34.71], [1.95, 4.21, 34.71], [2.06, 5.62, 32.79], [-7.49, 12.47, 32.79], [-7.38, 13.99, 30.96], [1.96, 4.31, 30.84], [1.96, 5.61, 28.73], [-7.28, 12.55, 29.15], [-7.67, 8.74, 45.81], [-9.63, 9.83, 46.4], [-9.54, 11.08, 44.4], [-3.57, 12.44, 44.32], [-7.69, 8.35, 42.38], [-9.63, 9.72, 42.42], [-9.53, 11.08, 40.48], [-3.57, 12.43, 40.48], [-7.69, 8.34, 38.56], [-9.63, 9.69, 38.56], [-9.53, 11.08, 36.63], [-3.57, 12.43, 36.63], [-7.69, 8.34, 34.71], [-9.63, 9.69, 34.71], [-9.49, 11.13, 32.83], [-3.57, 12.44, 32.76], [-7.65, 8.3, 30.79], [-9.53, 9.73, 30.94], [-9.27, 11.13, 29.08], [-3.5, 12.47, 28.79]], "relaxed_positions_A": [[-5.83, 8.1, 7.36], [-2.68, 5.63, 7.62], [-4.39, 9.38, 8.14], [-1.86, 7.0, 8.34], [-3.03, 8.08, 9.17], [-0.75, 6.45, 9.58], [-5.04, 9.56, 10.11], [-5.96, 10.84, 10.87], [-3.59, 8.35, 11.24], [-4.31, 6.45, 11.87], [-2.43, 10.17, 11.67], [-4.79, 9.39, 12.73], [-2.15, 7.56, 12.75], [-2.86, 5.63, 13.28], [-1.18, 8.71, 13.65], [-2.15, 9.91, 14.49], [-5.33, 7.79, 14.88], [-3.56, 5.68, 15.28], [-4.53, 6.88, 16.12], [-2.86, 9.96, 16.49], [-3.56, 8.03, 17.02], [-0.93, 6.2, 17.04], [-3.36, 5.49, 17.98], [-1.44, 9.14, 18.0], [-2.14, 7.21, 18.53], [-5.4, 10.3, 18.9], [-5.66, 6.01, 19.74], [-4.61, 9.38, 20.13], [-2.85, 7.27, 20.53], [-3.82, 8.47, 21.37], [-1.43, 6.06, 21.74], [-2.85, 9.62, 22.27], [-5.15, 7.79, 22.29], [-2.59, 6.95, 23.37], [-5.64, 10.73, 23.51], [-1.39, 8.79, 23.77], [-4.04, 6.33, 24.13], [-4.94, 7.53, 25.04], [-3.47, 11.2, 25.54], [-2.28, 8.62, 25.68], [-3.09, 9.87, 26.6], [-5.59, 7.66, 27.12], [-1.64, 6.06, 27.03], [-4.51, 9.55, 27.58], [-6.54, 13.58, 7.36], [-3.4, 11.11, 7.62], [-9.33, 9.38, 8.14], [-6.8, 7.0, 8.34], [-7.97, 8.08, 9.17], [-5.68, 6.45, 9.58], [-5.75, 15.04, 10.11], [-10.9, 10.84, 10.87], [-8.52, 8.35, 11.24], [-5.03, 11.94, 11.87], [-7.37, 10.17, 11.67], [-5.5, 14.88, 12.73], [-7.09, 7.56, 12.75], [-3.57, 11.11, 13.28], [-6.12, 8.71, 13.65], [-7.09, 9.91, 14.49], [-6.04, 13.28, 14.88], [-4.28, 11.17, 15.28], [-5.25, 12.36, 16.12], [-7.79, 9.96, 16.49], [-4.28, 13.52, 17.02], [-5.86, 6.2, 17.04], [-4.07, 10.98, 17.98], [-6.37, 9.14, 18.0], [-7.08, 7.21, 18.53], [-10.34, 10.3, 18.9], [-6.37, 11.5, 19.74], [-9.55, 9.38, 20.13], [-3.56, 12.75, 20.53], [-4.53, 13.95, 21.37], [-2.14, 11.55, 21.74], [-7.79, 9.62, 22.27], [-5.86, 13.27, 22.29], [-3.39, 12.56, 23.26], [-10.56, 10.75, 23.18], [-6.38, 8.76, 23.82], [-4.6, 11.89, 24.36], [-5.57, 13.18, 25.09], [-8.66, 10.68, 25.08], [-7.06, 8.7, 25.86], [-7.79, 10.16, 26.47], [-6.26, 13.57, 27.08], [-1.7, 10.06, 27.66], [-9.09, 9.94, 27.66], [-0.17, 2.61, 7.36], [-8.34, 11.11, 7.62], [1.26, 3.89, 8.14], [-7.51, 12.48, 8.34], [-8.68, 13.56, 9.17], [-6.4, 11.93, 9.58], [0.61, 4.07, 10.11], [-0.31, 5.36, 10.87], [2.07, 2.87, 11.24], [-9.96, 11.94, 11.87], [3.22, 4.68, 11.67], [0.87, 3.91, 12.73], [-7.8, 13.04, 12.75], [-8.51, 11.11, 13.28], [-6.83, 14.19, 13.65], [-7.8, 15.39, 14.49], [0.33, 2.31, 14.88], [-9.22, 11.17, 15.28], [-10.19, 12.36, 16.12], [2.8, 4.48, 16.49], [-9.22, 13.52, 17.02], [-6.58, 11.68, 17.04], [-9.01, 10.98, 17.98], [-7.09, 14.63, 18.0], [-7.79, 12.7, 18.53], [0.25, 4.81, 18.9], [-0.01, 0.53, 19.74], [1.04, 3.9, 20.13], [-8.5, 12.75, 20.53], [1.83, 2.98, 21.37], [-7.08, 11.55, 21.74], [2.8, 4.14, 22.27], [0.5, 2.3, 22.29], [-8.27, 12.61, 23.25], [0.03, 5.29, 22.98], [-7.01, 14.31, 23.74], [-9.57, 11.84, 24.15], [0.83, 2.02, 25.09], [1.35, 4.85, 24.89], [-7.51, 14.77, 25.77], [2.37, 4.7, 26.26], [-0.05, 2.38, 27.0], [-6.43, 11.12, 26.97], [1.55, 4.05, 27.67], [-0.89, 8.1, 7.36], [2.26, 5.63, 7.62], [-3.68, 3.89, 8.14], [-1.14, 1.52, 8.34], [-2.31, 2.59, 9.17], [-0.03, 0.96, 9.58], [-0.1, 9.56, 10.11], [-5.25, 5.36, 10.87], [-2.87, 2.87, 11.24], [0.63, 6.45, 11.87], [-1.71, 4.68, 11.67], [0.15, 9.39, 12.73], [-1.44, 2.07, 12.75], [2.08, 5.63, 13.28], [-0.46, 3.22, 13.65], [-1.44, 4.42, 14.49], [-0.39, 7.79, 14.88], [1.38, 5.68, 15.28], [0.4, 6.88, 16.12], [-2.14, 4.48, 16.49], [1.38, 8.03, 17.02], [-0.21, 0.71, 17.04], [1.58, 5.49, 17.98], [-0.72, 3.66, 18.0], [-1.43, 1.73, 18.53], [-4.69, 4.81, 18.9], [-0.72, 6.01, 19.74], [-3.9, 3.9, 20.13], [2.09, 7.27, 20.53], [1.12, 8.47, 21.37], [3.51, 6.06, 21.74], [-2.13, 4.14, 22.27], [-0.21, 7.79, 22.29], [2.39, 7.03, 23.35], [-4.97, 5.24, 23.12], [-0.58, 3.37, 23.69], [0.93, 6.37, 24.05], [0.09, 7.58, 25.0], [-3.72, 4.99, 25.27], [-1.2, 3.58, 25.64], [-2.37, 4.68, 26.3], [-0.57, 7.99, 27.04], [2.54, 6.28, 26.97], [-2.81, 3.96, 27.82], [-3.71, 8.75, 45.83], [-5.68, 9.83, 46.42], [-5.58, 11.08, 44.41], [-3.84, 6.95, 44.34], [-3.73, 8.35, 42.4], [-5.67, 9.72, 42.43], [-5.57, 11.08, 40.5], [-3.84, 6.95, 40.5], [-3.73, 8.34, 38.57], [-5.68, 9.69, 38.57], [-5.57, 11.08, 36.65], [-3.84, 6.95, 36.65], [-3.73, 8.34, 34.73], [-5.68, 9.69, 34.73], [-5.58, 11.06, 32.72], [-3.88, 6.91, 32.81], [-3.85, 8.27, 30.88], [-5.69, 9.72, 30.7], [-5.42, 10.91, 28.54], [-4.05, 6.79, 29.05], [0.24, 8.75, 45.83], [-1.72, 9.83, 46.42], [-1.63, 11.08, 44.41], [0.11, 6.95, 44.34], [0.22, 8.35, 42.4], [-1.72, 9.72, 42.43], [-1.62, 11.08, 40.5], [0.11, 6.95, 40.5], [0.22, 8.34, 38.57], [-1.73, 9.69, 38.57], [-1.62, 11.08, 36.65], [0.11, 6.95, 36.65], [0.22, 8.34, 34.73], [-1.73, 9.69, 34.73], [-1.65, 11.06, 32.82], [0.1, 6.92, 32.85], [0.24, 8.31, 30.96], [-1.8, 9.53, 31.02], [-1.73, 10.94, 29.22], [-0.02, 6.81, 29.18], [-0.04, 3.26, 45.83], [-2.0, 4.34, 46.42], [-1.91, 5.6, 44.41], [-0.16, 1.47, 44.34], [-0.06, 2.87, 42.4], [-2.0, 4.23, 42.43], [-1.9, 5.6, 40.5], [-0.16, 1.47, 40.5], [-0.06, 2.85, 38.57], [-2.0, 4.21, 38.57], [-1.9, 5.6, 36.65], [-0.16, 1.47, 36.65], [-0.06, 2.85, 34.73], [-2.0, 4.21, 34.73], [-1.91, 5.58, 32.78], [-0.14, 1.47, 32.82], [0.01, 2.92, 30.94], [-2.0, 4.18, 30.86], [-2.11, 5.45, 28.8], [-0.03, 1.3, 29.21], [-7.39, 14.23, 45.83], [1.95, 4.34, 46.42], [2.04, 5.6, 44.41], [-7.52, 12.44, 44.34], [-7.41, 13.84, 42.4], [1.95, 4.23, 42.43], [2.05, 5.6, 40.5], [-7.51, 12.44, 40.5], [-7.41, 13.82, 38.57], [1.95, 4.21, 38.57], [2.05, 5.6, 36.65], [-7.51, 12.44, 36.65], [-7.41, 13.82, 34.73], [1.95, 4.21, 34.73], [2.06, 5.61, 32.8], [-7.49, 12.47, 32.8], [-7.39, 13.98, 30.96], [1.96, 4.32, 30.83], [1.96, 5.6, 28.73], [-7.29, 12.53, 29.14], [-7.66, 8.75, 45.83], [-9.63, 9.83, 46.42], [-9.53, 11.08, 44.41], [-3.57, 12.44, 44.34], [-7.68, 8.35, 42.4], [-9.63, 9.72, 42.43], [-9.52, 11.08, 40.5], [-3.56, 12.44, 40.5], [-7.69, 8.34, 38.57], [-9.63, 9.69, 38.57], [-9.52, 11.08, 36.65], [-3.56, 12.44, 36.65], [-7.69, 8.34, 34.73], [-9.63, 9.69, 34.73], [-9.48, 11.12, 32.84], [-3.57, 12.44, 32.76], [-7.64, 8.3, 30.79], [-9.53, 9.71, 30.94], [-9.29, 11.1, 29.06], [-3.51, 12.48, 28.77]], "largest_force_eV_per_A": 0.05}, "notes_on_the_results": {"warnings": ["The joined cell has rearranged, moving an atom of O in In₂Ge₂O₇ by 1.2 Å, and another search could end elsewhere."]}, "run_times": ["structure search with the learned potential PET-MAD and D3 (276 atoms): 966 s on 16 vCPUs (Intel Xeon).", "r²SCAN+rVV10 potentials and edges of a bulk crystal in our DFT code, 2 runs (2 to 11 atoms): 6 to 12 s each on 16 vCPUs (AMD EPYC).", "HSE06 band edges of a bulk crystal in our DFT code, 2 runs (2 to 11 atoms): 4 to 14 s each on 16 vCPUs (AMD EPYC, Intel Xeon).", "r²SCAN+rVV10 relaxation of a slab in our DFT code, 3 runs (100 to 276 atoms): 69 to 624 s each on 16 vCPUs (AMD EPYC, Intel Xeon).", "r²SCAN+rVV10 single point of a slab in our DFT code (276 atoms): 410 s on 60 vCPUs (Intel Xeon).", "r²SCAN+rVV10 single point of a slab in our DFT code, 2 runs (100 to 176 atoms): 38 to 125 s each on 16 vCPUs (AMD EPYC)."]}